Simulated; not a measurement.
{"reaction": "ScCl3 + SiH4 → Sc(SiH3)Cl2 + HCl", "what": "Silylation in the gas: the SiH3 of SiH4 takes the place of Cl on Sc, and that leaves with its H.", "about": "One reaction of two uncharged molecules in the gas. The first is a precursor for atomic layer or chemical vapour deposition, a fragment of one or the product of its earlier exchanges, and the other a co-reactant, etchant, by-product or radical that it may meet. Such reactions run where doses overlap, and are only analogues of those on a surface. The reaction was listed by rule, so the same pair may react faster in another way, and its molecules may never have been made. Each is taken as a monomer, though some, such as BH3 and many of Al's, dimerise. Formulas show which atoms are joined, and no multiple bonds.", "method": {"program": "PySCF 2.15.1, in Gaussian basis sets with density fitting. Elements beyond Kr have scalar-relativistic core potentials, and lighter ones no relativity.", "search": "The learned potential OrbMol-v2 searched each molecule's shapes, conformers and spins. It sought the path from random guesses with the bonds half made, and by drawing the free molecules together, and followed each saddle down on both sides. Isomers of one complex are taken to interconvert freely.", "structures": "The lowest few forms of each molecule and the lowest path's saddles were relaxed in ωB97X-D3(BJ), in def2-TZVP with def2-SVP on C and H. So were that path's intermediates, and the reactants' complex and the deepest one where the potential binds them by over 34 kJ/mol, in one whole spin. That functional also gave the harmonic vibrations (by finite differences), the dipoles, the Mayer bond orders and the Hirshfeld charges, whose free atoms are spherical, spin-restricted Hartree–Fock ones.", "energies": "Single points on those structures in def2-TZVPD, with no counterpoise correction. ωB97M-V is the main method, and each molecule has the spin that is lowest in it. Open shells are unrestricted, and so is a singlet saddle, pair's complex or molecule with a partly filled d shell, where ωB97X-D3(BJ) finds that lower. Those states were tested for stability only in that functional, from which the others start. The d⁰ molecules of Cr, Ru and Os were tested too, unless a doubt says otherwise, but are taken as open shells only where all four functionals prefer that by 8 kJ/mol or more, since exact exchange favours it. Other singlet molecules are restricted and untested. r²SCAN has no exact exchange, and usually puts barriers too low. Spin–orbit coupling is left out, but for the levels of free O, OH and halogen atoms, which are from separate first-order PBE0 runs in our DFT code.", "CCSD(T)": "On restricted Hartree–Fock orbitals with a frozen core, in def2-TZVPP, plus MP2's change on going to def2-QZVPP. It isn't extrapolated to a complete basis. Transition metals' outer s and p shells, and the d shells of Ga to Br and In to I, are correlated in these valence bases with no counterpoise correction, which overbinds their saddles and complexes (by up to 26 kJ/mol, or 39%, in a few tests in MP2).", "thermal_terms": "Ideal gases at 1 bar, of rigid rotors with unscaled harmonic vibrations, each in one conformer. The entropy of modes under about 100 cm⁻¹ is damped by Grimme's formula. All the methods share these terms.", "rates": "Transition-state theory from the free reactants over each saddle, with Eckart's tunnelling. That is in series with their meeting, as hard spheres 5 Å across, and with the products' parting, by detailed balance with such a meeting (or for a single product, with its falling apart at kT/h). They're forward rates, in the limit of high pressure, with any complex in a steady state. An error of 10 kJ/mol changes one eightfold at 300 °C. The shared entropies' error can be tenfold too, and isn't in the spread."}, "known_errors": ["Against measurements on small molecules, ωB97M-V missed three of our five marks. Its reaction enthalpies are off by 7 kJ/mol on average (8%) in 27 cases with no transition metal, which passed, and by 20 (24%) in 14 with one, which missed. Its 16 rates of abstraction are off threefold on average, which passed. Its 12 other rates are off twentyfold, and their changes between like cases by 106%, which missed. The worst are its only two of transition metals: Ti(NMe2)4 with NH3 is ten million times too slow, for no known reason, and Fe(CO)4 with H2, which changes spin, 20,000 times too fast. Its 20 activation energies are off by 7 kJ/mol (42%), which missed. In that order CCSD(T), which lacks that Ti case, is off by 6%, 16%, elevenfold, eightfold and 21%. Four more cases have no calculated rate. Nearly all the rates are of silanes and germanes, and none is of Mo, W, Ru, Rh or Ir, nor of an exchange between centres, a silylation, an addition to an oxo or a transfer of O.", "In 47 random cases with a rate, most of them small, a separate search from other random starts gave one over ten times higher in 1 (2%), by 300,000 times, and over ten times lower in 2.", "DFT refines only the potential's lowest saddle for a stage, unless that fails. "], "molecules": {"ScCl3": {"spin": "singlet", "reacting_bonds": ["Sc–Cl 2.27 Å, order 1.09"], "charges_e": ["Sc +0.70"], "dipole_D": 0.01, "symmetry_number": 6}, "SiH4": {"spin": "singlet", "reacting_bonds": ["H–Si 1.48 Å, order 0.96"], "dipole_D": 0.0, "symmetry_number": 12}, "Sc(SiH3)Cl2": {"spin": "singlet", "reacting_bonds": ["Sc–Si 2.68 Å, order 0.94"], "charges_e": ["Sc +0.65"], "dipole_D": 0.46, "symmetry_number": 2}, "HCl": {"spin": "singlet", "reacting_bonds": ["H–Cl 1.28 Å, order 0.99"], "dipole_D": 1.26, "symmetry_number": 1}}, "of_which_zero_point_kJ_mol": -5.9, "reaction_entropy_at_298_K_J_mol_K": 27.2, "paths": [{"whole_spin": "singlet", "tries": 192, "path": "The lowest found. A lower one may exist.", "stages": [{"saddle_between": "the reactants' complex and the products' complex, by descents in DFT", "imaginary_mode_cm-1": "412i", "enthalpy_over_the_free_reactants_at_298_K_kJ_mol": {"ωB97M-V": 159.3, "PW6B95-D3(BJ)": 153.0, "PBE0-D3(BJ)": 137.4, "r²SCAN-D4": 144.3, "CCSD(T)": 157.7, "range": "21.9 kJ/mol, 15% of their mean size", "signs": "agree"}, "of_which_zero_point_kJ_mol": -3.1, "entropy_at_298_K_J_mol_K": -120.2, "parting": ["Sc–Cl 2.54 Å, order 0.48", "H–Si 2.22 Å, order 0.13"], "forming": ["Sc–Si 2.74 Å, order 0.81", "H–Cl 1.36 Å, order 0.74"], "charge_on_the_first_reactants_atoms_e": 0.02, "structure_Å": "Sc 0.00 0.00 0.00; Cl -0.47 1.33 1.79; Cl 2.44 -0.69 -0.02; Cl -0.75 0.45 -2.10; Si -0.39 -2.64 0.62; H 1.60 -1.72 0.27; H -1.21 -3.34 -0.41; H -1.04 -2.81 1.95; H 0.88 -3.46 0.72"}], "lowest_complexes_found": [{"what": "the reactants' complex", "enthalpy_over_the_free_reactants_at_298_K_kJ_mol": {"ωB97M-V": -38.7, "PW6B95-D3(BJ)": -40.4, "PBE0-D3(BJ)": -40.8, "r²SCAN-D4": -39.6, "range": "2.1 kJ/mol, 5% of their mean size", "signs": "agree"}, "entropy_at_298_K_J_mol_K": -109.4, "parting": ["Sc–Cl 2.27 Å, order 1.09", "H–Si 1.52 Å, order 0.72"], "forming": ["Sc–Si 3.12 Å, order 0.20", "H–Cl 3.18 Å, order 0.00"], "other_bonds_between_the_two": ["Sc–H 2.09 Å, order 0.23"], "charge_on_the_first_reactants_atoms_e": -0.19}]}], "rates": {"°C": [100, 200, 300, 400], "log10_rate_constant_cm3_per_molecule_and_s": {"ωB97M-V": [-38.9, -32.4, -28.1, -25.2], "PW6B95-D3(BJ)": [-38.8, -32.3, -28.0, -25.1], "PBE0-D3(BJ)": [-37.7, -31.4, -27.3, -24.4], "r²SCAN-D4": [-39.7, -33.0, -28.6, -25.5], "CCSD(T)": [-39.2, -32.6, -28.3, -25.3], "range": [2.0, 1.6, 1.3, 1.1]}, "ωB97M-V_log10_chance_per_collision": [-29.6, -23.1, -18.9, -16.0], "ωB97M-V_limited_at_300_°C_by": "the products' parting, so this is only a ceiling, and the need to line up can make the real rate far lower", "ωB97M-V_tunnelling_factor_at_the_highest_saddle": [1.0, 1.0, 1.0, 1.0]}, "run_times": ["search over shapes, conformers and spins, with the learned potential OrbMol-v2, 4 runs (2 to 7 atoms): 10 to 15 s each on 4 vCPUs (AMD EPYC, Intel Xeon).", "ωB97X-D3(BJ) relaxations and vibrations, and single points in four functionals, in PySCF, 2 runs (4 to 7 atoms): 77 to 144 s each on 8 vCPUs (AMD EPYC).", "ωB97X-D3(BJ) relaxations and vibrations, and single points in four functionals, in PySCF, 2 runs (2 to 5 atoms): 8 to 24 s each on 4 vCPUs (AMD EPYC).", "search for a reaction's path, with the learned potential OrbMol-v2, 2 runs (9 atoms): 147 to 156 s each on 16 vCPUs (AMD EPYC, Intel Xeon).", "ωB97X-D3(BJ) saddle search and vibrations, and single points in four functionals, in PySCF (9 atoms): 968 s on 8 vCPUs (AMD EPYC).", "ωB97X-D3(BJ) relaxation of a complex, its vibrations, and single points in four functionals, in PySCF (9 atoms): 434 s on 8 vCPUs (AMD EPYC).", "CCSD(T) in a triple-zeta basis, and MP2 in that and a quadruple-zeta one, in PySCF, 3 runs (4 to 9 atoms): 182 to 843 s each on 8 vCPUs (AMD EPYC).", "CCSD(T) in a triple-zeta basis, and MP2 in that and a quadruple-zeta one, in PySCF, 2 runs (2 to 5 atoms): 4 to 38 s each on 4 vCPUs (AMD EPYC)."]}